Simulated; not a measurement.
{"formula": "La3Y13O24", "space_group": "C2", "property": "elastic stiffness", "method": {"name": "r²SCAN, from the stresses under strains of about 1% with the atoms relaxed, at 0 K", "program": "dft", "known_error": "In our tests of r²SCAN on semiconductors and insulators without moments, the bulk modulus was typically 6% from the measured one (167 crystals), and the shear modulus 4%, mostly too high (57)."}, "notes": ["The constants are the independent ones, in Voigt's notation, with x along a and y in the plane of a and b.", "The first three moduli are a polycrystal's, as Hill's means of Reuss's and Voigt's bounds, and they give the sound speeds and the Debye temperature. The hydrostatic bulk modulus is a single crystal's, in the limit of zero pressure. The minimum conductivity is Cahill's estimate of what vibrations alone would carry in the same solid fully disordered, at high temperature, and isn't the crystal's.", "An elastically stable crystal can still have unstable vibrations.", "The remaining notes are on the crystal's structure and ground state.", "The gap in r²SCAN is typically 20 to 30% too narrow, by our tests."], "structure": {"cell": {"a": 15.157, "b": 10.759, "c": 10.746, "beta": 134.78}, "sites": [["La", "2a", 0, 0, 0], ["La", "4c", 0.2199, 0.5264, 0.9707], ["Y", "2a", 0, 0.4899, 0], ["Y", "2b", 0, 0.0599, 0.5], ["Y", "2b", 0, 0.5624, 0.5], ["Y", "4c", 0.0048, 0.7742, 0.2538], ["Y", "4c", 0.0065, 0.2806, 0.2618], ["Y", "4c", 0.2191, 0.0282, 0.4716], ["Y", "4c", 0.2476, 0.7792, 0.7123], ["Y", "4c", 0.2492, 0.2751, 0.7792], ["O", "4c", 0.0971, 0.406, 0.7005], ["O", "4c", 0.0968, 0.6467, 0.9926], ["O", "4c", 0.098, 0.9076, 0.4873], ["O", "4c", 0.1056, 0.153, 0.2232], ["O", "4c", 0.1229, 0.1422, 0.771], ["O", "4c", 0.1275, 0.9043, 0.9759], ["O", "4c", 0.1298, 0.636, 0.478], ["O", "4c", 0.131, 0.4204, 0.2822], ["O", "4c", 0.1329, 0.3649, 0.0162], ["O", "4c", 0.134, 0.6855, 0.7497], ["O", "4c", 0.1421, 0.1761, 0.5242], ["O", "4c", 0.1487, 0.8749, 0.2736]], "relaxed_in": "r²SCAN", "starting_structure": "a guess, made by putting other elements into another crystal's structure, and relaxing or resizing it with learned potentials"}, "values": {"bulk_modulus_GPa": 141, "shear_modulus_GPa": 59.2, "young_modulus_GPa": 156, "poisson_ratio": 0.32, "elastically_stable": true, "elastic_constants_GPa": {"C11": 224, "C12": 106, "C13": 89.5, "C22": 205, "C23": 110, "C33": 227, "C44": 69.0, "C55": 50.0, "C66": 63.4, "C15": 0.9, "C25": 0.4, "C35": 0.8, "C46": -0.6}, "density_g_per_cm3": 5.22, "hydrostatic_bulk_modulus_GPa": 141, "bulk_modulus_bounds_GPa": [141, 141], "shear_modulus_bounds_GPa": [58.6, 59.9], "universal_anisotropy_index": 0.11, "bulk_over_shear_modulus": 2.38, "young_moduli_along_x_y_z_GPa": [163, 131, 162], "linear_compressibilities_along_x_y_z_per_TPa": [2.42, 2.4, 2.29], "longitudinal_sound_speed_km_per_s": 6.49, "transverse_sound_speed_km_per_s": 3.37, "mean_sound_speed_km_per_s": 3.77, "debye_temperature_K": 450, "minimum_lattice_thermal_conductivity_W_per_m_K": 1.2}, "ground_state": {"method": "r²SCAN", "program": "dft", "energy_above_hull_meV_per_atom": 17, "magnetic_order": "none"}, "run_times": {"this_property": ["r²SCAN relaxation in a fixed cell for the elastic constants, 9 runs (40 atoms, 32 k-points): from 40 s (3 steps) to 1.7 min (5 steps) on 16 vCPUs (AMD EPYC), summing to 9.5 min."]}}